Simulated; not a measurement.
{"material": "Cmc2₁ BaZnF₄(010) on Fd-3m ZnFe₂O₄(110)", "family": "junctions of semiconductors and insulators", "design": {"substrate": "ZnFe2O4", "film": "BaZnF4", "fit": 1}, "method": "One abrupt interface between two stoichiometric slabs in vacuum, at 0 K, with the film strained to the substrate. Indices are on the axes of each space group's standard setting. Each crystal was relaxed beforehand in r²SCAN+rVV10 in VASP. The learned potential PET-MAD ranked its faces and endings, and with D3 chose the arrangement, and but for magnetic metals and some other magnets set the film's thinning and inner displacements and each slab's far face, which DFT holds as they are. r²SCAN+rVV10 in our DFT code (PAW, 480 eV, dipole correction) relaxed up to 6 Å on each side of the interface, and the same atoms of each slab alone, for up to three pairs of endings. The values are those of the pair with the highest work of separation less the cost of its two cuts, which is the potential's less what the bare slabs gain in DFT. Band edges are those of the unstrained bulk crystals in HSE06, plus any spin–orbit shift from r²SCAN in VASP, lined up by the atoms' potentials in each slab's middle, and followed to the interface along any field there.", "check_against_measurements": {"summary": "The valence offsets were compared with published measurements on 103 pairs, whatever face was measured, and the conduction offsets on 40, many of them derived from measured gaps. They were 0.91 and 0.93 eV off (root mean square). Half of the valence offsets were within 0.38 eV, but 19 missed by over 1 eV, and the worst by 3.9 eV. Sorted afterwards, those with a face that is said to be made neutral by a partly filled plane, or with a warning of a field, did no better than predicting no change, and those with a gap of over 6 eV were about 1.2 eV off. The work and the dipole are unchecked. About a fifth of the library was added after this comparison: most of its magnets, ordered alloys and semimetals, every crystal of over 24 atoms, and those with Pr, Nd or a noble gas.", "properties": {"valence offset": {"bar": "missed, with a mean error in a change of 0.92 eV, against a bar of 0.35 and 1.76 for predicting no change", "least_change_taken_as_resolved": "0.95 eV"}, "conduction offset": {"bar": "missed, with a mean error in a change of 0.70 eV, against a bar of 0.35 and 1.42 for predicting no change", "least_change_taken_as_resolved": "0.95 eV"}}}, "known_limit": "Our DFT code often warns that a k-mesh, which is shifted off Γ, lacks the crystal's symmetry. For 107 bulk crystals with that warning, the HSE06 gaps were within 0.1 eV of VASP's. Its effect on the slabs is untested.", "warnings": ["HSE06 can miss a magnet's gap by over 1 eV. It makes those of iron(III)'s and chromium(III)'s oxides too wide, and those of manganese(II)'s compounds too narrow.", "Nothing tests how far the two crystals would react in time, or whether this interface could be grown. Other faces, endings or oxygen contents can give very different values."], "caution": "Some of these results are doubtful; see the notes after them.", "substrate": {"formula": "ZnFe2O4", "space_group": "Fd-3m", "lattice_lengths_A": [8.375, 8.375, 8.446], "face": "(110)", "cells_in_the_ending": 1, "outer_planes_before_relaxing": "FeO₂, Zn₂Fe₂O₄ at 1.6 Å, Fe₂O₄ at 3.1 Å (the cut goes through a plane of Fe₂O₄, and leaves it partly filled, with FeO₂)", "on_the_relaxed_bare_face": "each element's outermost atom lies at a depth of 0.0 Å for O, 0.2 Å for Fe and 1.4 Å for Zn", "space_group_note": "The group is that without the spins. The cell was relaxed in a magnetic order of lower symmetry.", "hse06_gap_eV": 2.89, "r2scan_rvv10_gap_without_spin_orbit_coupling_eV": 0.92, "spin_orbit_coupling_included": false, "bare_ionisation_energy_eV": 7.03, "bare_electron_affinity_eV": 4.15}, "film": {"formula": "BaZnF4", "space_group": "Cmc2_1", "lattice_lengths_A": [4.213, 14.326, 5.765], "face": "(010)", "cells_in_the_ending": 1, "outer_planes_before_relaxing": "F, F at 0.4 Å, Ba at 0.8 Å, ZnF at 1.7 Å", "on_the_relaxed_bare_face": "each element's outermost atom lies at a depth of 0.0 Å for F, 0.9 Å for Ba and 1.4 Å for Zn", "note": "The lattice lengths are the unstrained crystal's, and the bare levels the strained film's.", "hse06_gap_eV": 7.17, "r2scan_rvv10_gap_without_spin_orbit_coupling_eV": 5.39, "spin_orbit_coupling_included": true, "bare_ionisation_energy_eV": 8.99, "bare_electron_affinity_eV": 1.82}, "fit": "2 cells of BaZnF₄(010) on 1 of ZnFe₂O₄(110), with [001] along [1-10], in 50.0 Å² and 184 atoms; the film is strained by +2.7% and +0.2% in the plane and −1.1% along its normal", "values": {"valence_offset_eV": -3.0, "conduction_offset_eV": 1.28, "work_of_separation_J_per_m2": 0.77, "shortest_distance_across_A": 2.16, "interface_dipole_eV": -1.05, "alignment": "straddling (type I), with the lower conduction edge in ZnFe₂O₄ and the higher valence edge in ZnFe₂O₄"}, "standard_errors": {}, "definitions": {"valence_offset_eV": "The film's valence edge less the substrate's.", "conduction_offset_eV": "The film's conduction edge less the substrate's.", "work_of_separation_J_per_m2": "The energy to part the interface into two relaxed slabs, with the film still strained.", "shortest_distance_across_A": "The shortest distance between an atom of the substrate and one of the film.", "interface_dipole_eV": "How far joining raises the film's levels against the substrate's, from where a common vacuum level puts them."}, "search": ["the learned potential PET-MAD, with D3's dispersion, relaxed 32 placings, and has a work of separation of 0.84 J/m² for this one", "ZnFe₂O₄ ends, before relaxing and in one cell of its face, in FeO₂, Zn₂Fe₂O₄ at 1.6 Å, Fe₂O₄ at 3.1 Å (the cut goes through a plane of Fe₂O₄, and leaves it partly filled, with FeO₂)", "BaZnF₄ ends, before relaxing and in one cell of its face, in F, F at 0.4 Å, Ba at 0.8 Å, ZnF at 1.7 Å", "the potential has no spin, and was given Ga in place of Fe"], "other_endings": [], "bonding": "shortest distance across 2.16 Å (F–Fe, the film's atom first); contacts within 1.17 times their covalent radii and 0.7 Å of both atoms' shortest: F–Fe 4.0 per nm² at 2.16–2.18 Å, Ba–O 4.0 per nm² at 2.49–2.65 Å", "magnetism": ["bulk ZnFe₂O₄ is antiferromagnetic, with 4.1 µB on Fe, which came lowest from 2 collinear starts in VASP's r²SCAN before it was relaxed, by 27 meV for each magnetic atom; longer and non-collinear orders weren't tried, and the real crystal's may differ", "in our DFT code's spheres, which differ from VASP's, its magnetic atoms nearest the interface have 3.7 µB on Fe, against 3.4 µB on Fe at the bare face; inside the slab they have 3.8 to 3.9 µB on Fe", "ZnFe₂O₄'s cells are counted as magnetic ones, and its slab's moments needn't cancel", "ZnFe₂O₄'s edges leave out spin–orbit coupling", "with spins started as in the bulk, the joined cell has 0.0 µB, and its parts 0.0"], "moments_of_the_structures_atoms_bohr_magnetons": [0.3, 3.45, -0.19, 0.01, 0.01, -3.65, -3.65, 0.16, -0.04, -0.04, 0.16, -0.21, -0.14, 3.77, 3.81, -0.1, -0.07, -0.0, 0.0, -3.84, -3.84, 0.05, 0.15, 0.15, 0.05, -0.11, -0.12, 3.86, 3.85, -0.11, -0.12, -0.0, -0.0, -3.89, -3.89, 0.11, 0.1, 0.1, 0.11, -0.11, -0.11, 3.89, 3.89, -0.11, -0.11, -0.0, -0.0, -3.89, -3.89, 0.11, 0.11, 0.11, 0.11, -0.11, -0.11, 3.89, 3.89, -0.11, -0.11, -0.0, -0.0, -3.89, -3.89, 0.11, 0.11, 0.11, 0.11, -0.11, -0.11, 3.89, 3.89, -0.11, -0.11, -0.0, -0.0, -3.89, -3.89, 0.11, 0.1, 0.1, 0.11, -0.11, -0.11, 3.87, 3.89, -0.12, -0.11, -0.01, -0.0, -3.87, -3.86, 0.05, 0.14, 0.13, 0.05, -0.07, -0.1, 3.86, 3.73, -0.15, -0.23, 0.01, 0.01, -3.64, -3.65, 0.15, -0.04, -0.04, 0.16, -0.19, 3.67, 0.26, -0.0, -0.0, -0.0, 0.0, 0.0, 0.0, -0.0, 0.0, 0.0, 0.0, 0.0, 0.0, 0.0, 0.0, 0.0, 0.0, -0.0, 0.0, 0.0, 0.0, -0.0, -0.0, 0.0, 0.0, -0.0, -0.0, 0.0, 0.0, 0.0, 0.0, -0.0, 0.0, 0.0, -0.0, 0.0, 0.0, -0.0, -0.0, -0.0, 0.0, 0.0, 0.0, 0.0, 0.0, 0.0, -0.0, 0.0, 0.0, 0.0, 0.0, -0.0, 0.0, 0.0, 0.0, 0.0, -0.0, -0.0, 0.0, 0.0, 0.0, 0.0, 0.0, 0.0, 0.0, -0.0, 0.0, 0.0, 0.0, 0.0, 0.0, 0.04, 0.04], "structure": {"cell_A": [[5.922, 0.0, 0.0], [0.0, 8.446, 0.0], [0.0, 0.0, 60.48]], "symbols": "O Fe O Zn Zn Fe Fe O O O O O O Fe Fe O O Zn Zn Fe Fe O O O O O O Fe Fe O O Zn Zn Fe Fe O O O O O O Fe Fe O O Zn Zn Fe Fe O O O O O O Fe Fe O O Zn Zn Fe Fe O O O O O O Fe Fe O O Zn Zn Fe Fe O O O O O O Fe Fe O O Zn Zn Fe Fe O O O O O O Fe Fe O O Zn Zn Fe Fe O O O O O Fe O F F Ba Zn F F F F Zn Ba F F F F Ba Zn F F F F Zn Ba F F F F Ba Zn F F F F Zn Ba F F F F Ba Zn F F F F Zn Ba F F F F Ba Zn F F F F Zn Ba F F F F Ba Zn F F F F Zn Ba F F", "substrate_atoms": 112, "positions_from_the_learned_potential_A": [[1.48, 0.35, 7.8], [1.48, 2.04, 8.2], [1.48, 3.94, 8.15], [4.44, 1.29, 9.78], [1.48, 7.44, 9.16], [2.82, 4.34, 9.55], [0.14, 4.34, 9.55], [0.08, 2.31, 9.52], [5.89, 6.18, 9.46], [2.99, 6.18, 9.46], [2.89, 2.31, 9.52], [1.48, 4.08, 10.91], [4.44, 4.3, 10.63], [4.44, 6.4, 10.69], [1.48, 2.1, 10.98], [1.48, 0.14, 11.01], [4.44, 8.33, 11.0], [1.48, 5.4, 12.4], [4.44, 3.19, 12.33], [0.01, 8.41, 12.35], [2.95, 8.41, 12.35], [3.12, 6.45, 12.33], [2.86, 1.99, 12.37], [0.11, 1.99, 12.37], [5.76, 6.45, 12.33], [4.44, 8.36, 13.68], [1.48, 0.09, 13.68], [1.48, 2.11, 13.79], [4.44, 6.33, 13.79], [4.44, 4.31, 13.91], [1.48, 4.13, 13.91], [4.44, 1.06, 15.28], [1.48, 7.39, 15.28], [2.96, 4.22, 15.28], [5.92, 4.22, 15.28], [0.12, 2.2, 15.28], [5.8, 6.24, 15.28], [3.08, 6.24, 15.28], [2.84, 2.2, 15.28], [1.48, 4.13, 16.64], [4.44, 4.31, 16.64], [4.44, 6.33, 16.76], [1.48, 2.11, 16.76], [1.48, 0.09, 16.87], [4.44, 8.36, 16.87], [1.48, 5.28, 18.24], [4.44, 3.17, 18.24], [5.92, 8.45, 18.24], [2.96, 8.45, 18.24], [3.08, 6.42, 18.24], [2.84, 2.02, 18.24], [0.12, 2.02, 18.24], [5.8, 6.42, 18.24], [4.44, 8.36, 19.6], [1.48, 0.09, 19.6], [1.48, 2.11, 19.72], [4.44, 6.33, 19.72], [4.44, 4.31, 19.84], [1.48, 4.13, 19.84], [4.44, 1.06, 21.2], [1.48, 7.39, 21.2], [2.96, 4.22, 21.2], [5.92, 4.22, 21.2], [0.12, 2.2, 21.2], [5.8, 6.24, 21.2], [3.08, 6.24, 21.2], [2.84, 2.2, 21.2], [1.48, 4.13, 22.56], [4.44, 4.31, 22.56], [4.44, 6.33, 22.68], [1.48, 2.11, 22.68], [1.48, 0.09, 22.8], [4.44, 8.36, 22.8], [1.48, 5.28, 24.16], [4.44, 3.17, 24.16], [5.92, 8.45, 24.16], [2.96, 8.45, 24.16], [3.08, 6.42, 24.16], [2.84, 2.02, 24.16], [0.12, 2.02, 24.16], [5.8, 6.42, 24.16], [4.44, 8.36, 25.52], [1.48, 0.09, 25.52], [1.48, 2.11, 25.64], [4.44, 6.33, 25.64], [4.44, 4.31, 25.76], [1.48, 4.13, 25.76], [4.44, 1.17, 27.04], [1.48, 7.39, 27.1], [2.97, 4.19, 27.08], [5.91, 4.19, 27.08], [0.16, 2.23, 27.09], [5.81, 6.21, 27.07], [3.07, 6.21, 27.07], [2.8, 2.23, 27.1], [1.48, 4.13, 28.44], [4.44, 4.34, 28.41], [4.44, 6.31, 28.49], [1.49, 2.18, 28.72], [1.49, 0.04, 28.79], [4.44, 8.29, 28.51], [1.49, 5.55, 29.68], [4.44, 3.16, 30.16], [5.8, 0.1, 29.86], [3.1, 0.1, 29.88], [3.07, 6.53, 29.98], [2.91, 1.94, 29.95], [0.03, 1.94, 29.9], [5.82, 6.52, 29.92], [4.47, 8.23, 31.27], [4.48, 6.28, 31.34], [4.44, 4.5, 31.51], [3.29, 2.15, 52.68], [0.4, 2.14, 52.22], [1.88, 4.26, 51.74], [4.62, 2.15, 51.27], [4.52, 4.26, 51.0], [2.74, 2.14, 50.18], [5.61, 2.15, 49.52], [1.48, 4.26, 48.84], [1.56, 2.15, 48.62], [4.74, 4.26, 47.84], [3.15, 2.16, 47.47], [0.36, 2.13, 47.05], [3.32, 0.03, 45.64], [0.19, 4.27, 45.22], [1.78, 2.15, 44.85], [4.52, 4.25, 44.06], [4.44, 2.14, 43.88], [2.62, 4.24, 43.2], [5.58, 0.03, 42.41], [1.48, 2.14, 41.74], [1.56, 0.02, 41.55], [4.74, 2.14, 40.75], [3.15, 4.27, 40.39], [0.36, 4.25, 39.97], [3.32, 2.14, 38.56], [0.19, 2.16, 38.14], [1.77, 4.26, 37.76], [4.52, 2.16, 37.02], [4.45, 4.26, 36.87], [2.7, 2.18, 36.0], [5.77, 2.15, 35.51], [1.54, 8.41, 34.57], [1.57, 2.16, 34.29], [4.68, 0.13, 33.95], [3.21, 2.1, 33.32], [0.18, 2.1, 32.99], [3.29, 6.37, 52.68], [0.4, 6.37, 52.22], [1.88, 0.03, 51.74], [4.62, 6.37, 51.27], [4.52, 0.03, 51.0], [2.74, 6.36, 50.18], [5.61, 6.37, 49.52], [1.48, 0.03, 48.84], [1.56, 6.37, 48.62], [4.74, 0.03, 47.84], [3.15, 6.38, 47.47], [0.36, 6.36, 47.05], [3.32, 4.25, 45.64], [0.19, 0.04, 45.22], [1.78, 6.37, 44.85], [4.52, 0.03, 44.06], [4.44, 6.36, 43.88], [2.62, 0.02, 43.2], [5.58, 4.25, 42.41], [1.48, 6.36, 41.74], [1.56, 4.25, 41.55], [4.74, 6.37, 40.75], [3.15, 0.05, 40.39], [0.36, 0.02, 39.97], [3.32, 6.36, 38.56], [0.19, 6.38, 38.14], [1.77, 0.04, 37.74], [4.53, 6.37, 37.0], [4.43, 0.04, 36.81], [2.76, 6.35, 35.94], [5.71, 6.36, 35.39], [1.55, 4.34, 34.47], [1.56, 6.38, 34.27], [4.63, 4.16, 33.94], [3.22, 6.46, 33.1], [0.1, 6.46, 32.81]], "relaxed_positions_A": [[1.48, 0.35, 7.8], [1.48, 2.04, 8.2], [1.48, 3.94, 8.15], [4.44, 1.29, 9.78], [1.48, 7.44, 9.16], [2.82, 4.34, 9.55], [0.14, 4.34, 9.55], [0.08, 2.31, 9.52], [5.89, 6.18, 9.46], [2.99, 6.18, 9.46], [2.89, 2.31, 9.52], [1.48, 4.08, 10.91], [4.44, 4.3, 10.63], [4.44, 6.4, 10.69], [1.48, 2.1, 10.98], [1.48, 0.14, 11.01], [4.44, 8.33, 11.0], [1.48, 5.4, 12.4], [4.44, 3.19, 12.33], [0.01, 8.41, 12.35], [2.95, 8.41, 12.35], [3.12, 6.45, 12.33], [2.86, 1.99, 12.37], [0.11, 1.99, 12.37], [5.76, 6.45, 12.33], [4.44, 8.36, 13.68], [1.48, 0.09, 13.68], [1.48, 2.11, 13.79], [4.44, 6.33, 13.79], [4.44, 4.31, 13.91], [1.48, 4.13, 13.91], [4.44, 1.06, 15.28], [1.48, 7.39, 15.28], [2.96, 4.22, 15.28], [5.92, 4.22, 15.28], [0.12, 2.2, 15.28], [5.8, 6.24, 15.28], [3.08, 6.24, 15.28], [2.84, 2.2, 15.28], [1.48, 4.13, 16.64], [4.44, 4.31, 16.64], [4.44, 6.33, 16.76], [1.48, 2.11, 16.76], [1.48, 0.09, 16.87], [4.44, 8.36, 16.87], [1.48, 5.28, 18.24], [4.44, 3.17, 18.24], [5.92, 8.45, 18.24], [2.96, 8.45, 18.24], [3.08, 6.42, 18.24], [2.84, 2.02, 18.24], [0.12, 2.02, 18.24], [5.8, 6.42, 18.24], [4.44, 8.36, 19.6], [1.48, 0.09, 19.6], [1.48, 2.11, 19.72], [4.44, 6.33, 19.72], [4.44, 4.31, 19.84], [1.48, 4.13, 19.84], [4.44, 1.06, 21.2], [1.48, 7.39, 21.2], [2.96, 4.22, 21.2], [5.92, 4.22, 21.2], [0.12, 2.2, 21.2], [5.8, 6.24, 21.2], [3.08, 6.24, 21.2], [2.84, 2.2, 21.2], [1.48, 4.13, 22.56], [4.44, 4.31, 22.56], [4.44, 6.33, 22.68], [1.48, 2.11, 22.68], [1.48, 0.09, 22.8], [4.44, 8.36, 22.8], [1.48, 5.28, 24.16], [4.44, 3.17, 24.16], [5.92, 8.45, 24.16], [2.96, 8.45, 24.16], [3.08, 6.42, 24.16], [2.84, 2.02, 24.16], [0.12, 2.02, 24.16], [5.8, 6.42, 24.16], [4.44, 8.36, 25.52], [1.48, 0.09, 25.52], [1.48, 2.11, 25.64], [4.44, 6.33, 25.64], [4.44, 4.31, 25.76], [1.48, 4.13, 25.76], [4.44, 1.14, 27.04], [1.48, 7.42, 27.11], [2.97, 4.18, 27.09], [5.91, 4.18, 27.1], [0.14, 2.21, 27.1], [5.82, 6.24, 27.1], [3.06, 6.24, 27.1], [2.82, 2.21, 27.11], [1.48, 4.14, 28.47], [4.44, 4.33, 28.46], [4.44, 6.32, 28.53], [1.49, 2.18, 28.75], [1.49, 0.01, 28.8], [4.44, 8.35, 28.57], [1.49, 5.57, 29.68], [4.44, 3.18, 30.15], [5.81, 0.14, 29.94], [3.09, 0.14, 29.96], [3.07, 6.51, 30.05], [2.91, 1.98, 29.99], [0.04, 1.98, 29.94], [5.82, 6.5, 29.99], [4.46, 8.27, 31.32], [4.48, 6.23, 31.41], [4.44, 4.44, 31.54], [3.28, 2.15, 52.69], [0.4, 2.15, 52.23], [1.88, 4.26, 51.75], [4.62, 2.15, 51.28], [4.52, 4.26, 51.0], [2.74, 2.14, 50.19], [5.61, 2.15, 49.53], [1.48, 4.26, 48.85], [1.55, 2.15, 48.63], [4.74, 4.26, 47.84], [3.15, 2.16, 47.48], [0.36, 2.14, 47.05], [3.31, 0.03, 45.65], [0.19, 4.27, 45.23], [1.78, 2.15, 44.86], [4.52, 4.25, 44.07], [4.44, 2.14, 43.88], [2.62, 4.25, 43.21], [5.58, 0.03, 42.41], [1.48, 2.14, 41.74], [1.56, 0.03, 41.55], [4.74, 2.15, 40.76], [3.15, 4.27, 40.4], [0.36, 4.25, 39.97], [3.31, 2.14, 38.57], [0.19, 2.16, 38.14], [1.76, 4.27, 37.75], [4.51, 2.15, 37.03], [4.45, 4.26, 36.88], [2.7, 2.18, 36.02], [5.77, 2.15, 35.52], [1.54, 8.43, 34.6], [1.57, 2.15, 34.31], [4.68, 0.13, 33.95], [3.21, 2.11, 33.35], [0.19, 2.11, 33.01], [3.28, 6.37, 52.69], [0.4, 6.37, 52.23], [1.88, 0.04, 51.75], [4.62, 6.37, 51.28], [4.52, 0.04, 51.0], [2.74, 6.37, 50.19], [5.61, 6.37, 49.53], [1.48, 0.04, 48.85], [1.55, 6.37, 48.63], [4.74, 0.04, 47.84], [3.15, 6.38, 47.48], [0.36, 6.36, 47.05], [3.31, 4.25, 45.65], [0.19, 0.05, 45.23], [1.78, 6.37, 44.86], [4.52, 0.03, 44.07], [4.44, 6.37, 43.88], [2.62, 0.02, 43.21], [5.58, 4.25, 42.41], [1.48, 6.37, 41.74], [1.56, 4.25, 41.55], [4.74, 6.37, 40.76], [3.15, 0.05, 40.4], [0.36, 0.02, 39.97], [3.31, 6.36, 38.57], [0.19, 6.38, 38.14], [1.76, 0.04, 37.73], [4.52, 6.37, 37.0], [4.43, 0.04, 36.83], [2.74, 6.35, 35.97], [5.71, 6.36, 35.42], [1.54, 4.32, 34.53], [1.56, 6.37, 34.3], [4.65, 4.15, 34.01], [3.23, 6.42, 33.19], [0.14, 6.43, 32.87]], "largest_force_eV_per_A": 0.074}, "notes_on_the_results": {"warnings": ["ZnFe₂O₄'s bare levels, and so the dipole, are those of its partly filled plane, and may be far from a real surface's. So may the line-up, where the crystals hardly bond."]}, "run_times": ["structure search with the learned potential PET-MAD and D3 (184 atoms): 425 s on 16 vCPUs (AMD EPYC).", "r²SCAN+rVV10 potentials and edges of a bulk crystal in our DFT code, 2 runs (12 to 14 atoms): 6 to 14 s each on 16 vCPUs (AMD EPYC).", "HSE06 band edges of a bulk crystal in our DFT code, 2 runs (12 to 14 atoms): 31 to 39 s each on 16 vCPUs (Intel Xeon).", "r²SCAN+rVV10 relaxation of a slab in our DFT code, 3 runs (72 to 184 atoms): 23 to 1,397 s each on 16 vCPUs (AMD EPYC, Intel Xeon).", "r²SCAN+rVV10 single point of a slab in our DFT code (184 atoms): 724 s on 60 vCPUs (Intel Xeon).", "r²SCAN+rVV10 single point of a slab in our DFT code, 2 runs (72 to 112 atoms): 56 to 265 s each on 16 vCPUs (Intel Xeon)."]}